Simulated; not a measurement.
{"material": "Ibam SiS₂(100) on P-3m1 SrMg₂N₂(0001)", "family": "junctions of semiconductors and insulators", "design": {"substrate": "SrMg2N2", "film": "SiS2", "fit": 1}, "method": "One abrupt interface between two stoichiometric slabs in vacuum, at 0 K, with the film strained to the substrate. Indices are on the axes of each space group's standard setting. Each crystal was relaxed beforehand in r²SCAN+rVV10 in VASP. The learned potential PET-MAD ranked its faces and endings, and with D3 chose the arrangement, and but for magnetic metals and some other magnets set the film's thinning and inner displacements and each slab's far face, which DFT holds as they are. r²SCAN+rVV10 in our DFT code (PAW, 480 eV, dipole correction) relaxed up to 6 Å on each side of the interface, and the same atoms of each slab alone, for up to three pairs of endings. The values are those of the pair with the highest work of separation less the cost of its two cuts, which is the potential's less what the bare slabs gain in DFT. Band edges are those of the unstrained bulk crystals in HSE06, plus any spin–orbit shift from r²SCAN in VASP, lined up by the atoms' potentials in each slab's middle, and followed to the interface along any field there.", "check_against_measurements": {"summary": "The valence offsets were compared with published measurements on 103 pairs, whatever face was measured, and the conduction offsets on 40, many of them derived from measured gaps. They were 0.91 and 0.93 eV off (root mean square). Half of the valence offsets were within 0.38 eV, but 19 missed by over 1 eV, and the worst by 3.9 eV. Sorted afterwards, those with a face that is said to be made neutral by a partly filled plane, or with a warning of a field, did no better than predicting no change, and those with a gap of over 6 eV were about 1.2 eV off. The work and the dipole are unchecked. About a fifth of the library was added after this comparison: most of its magnets, ordered alloys and semimetals, every crystal of over 24 atoms, and those with Pr, Nd or a noble gas.", "properties": {"valence offset": {"bar": "missed, with a mean error in a change of 0.92 eV, against a bar of 0.35 and 1.76 for predicting no change", "least_change_taken_as_resolved": "0.95 eV"}, "conduction offset": {"bar": "missed, with a mean error in a change of 0.70 eV, against a bar of 0.35 and 1.42 for predicting no change", "least_change_taken_as_resolved": "0.95 eV"}}}, "known_limit": "Our DFT code often warns that a k-mesh, which is shifted off Γ, lacks the crystal's symmetry. For 107 bulk crystals with that warning, the HSE06 gaps were within 0.1 eV of VASP's. Its effect on the slabs is untested.", "warnings": ["Nothing tests how far the two crystals would react in time, or whether this interface could be grown. Other faces, endings or oxygen contents can give very different values."], "substrate": {"formula": "SrMg2N2", "space_group": "P-3m1", "lattice_lengths_A": [3.603, 3.603, 6.334], "face": "(0001)", "cells_in_the_ending": 1, "outer_planes_before_relaxing": "Mg, N at 0.6 Å, Sr at 2.3 Å", "on_the_relaxed_bare_face": "each element's outermost atom lies at a depth of 0.0 Å for Mg, 0.6 Å for N and 2.3 Å for Sr", "hse06_gap_eV": 2.95, "r2scan_rvv10_gap_without_spin_orbit_coupling_eV": 2.42, "spin_orbit_coupling_included": true, "bare_ionisation_energy_eV": 3.93, "bare_electron_affinity_eV": 0.99}, "film": {"formula": "SiS2", "space_group": "Ibam", "lattice_lengths_A": [5.58, 9.494, 5.525], "face": "(100)", "cells_in_the_ending": 1, "outer_planes_before_relaxing": "S₂, Si₂ at 1.2 Å, S₂ at 2.3 Å, S₂ at 2.8 Å", "on_the_relaxed_bare_face": "each element's outermost atom lies at a depth of 0.0 Å for S and 1.2 Å for Si", "note": "The lattice lengths are the unstrained crystal's, and the bare levels the strained film's.", "hse06_gap_eV": 3.88, "r2scan_rvv10_gap_without_spin_orbit_coupling_eV": 3.13, "spin_orbit_coupling_included": false, "bare_ionisation_energy_eV": 6.83, "bare_electron_affinity_eV": 2.95}, "fit": "2 cells of SiS₂(100) on 9 of SrMg₂N₂(0001), with [011] along [11-20], in 101.2 Å² and 219 atoms; the film is strained by −1.4% and −2.2% in the plane and +1.1% along its normal", "values": {"valence_offset_eV": -2.85, "conduction_offset_eV": -1.92, "work_of_separation_J_per_m2": 0.2, "shortest_distance_across_A": 2.74, "interface_dipole_eV": 0.04, "alignment": "staggered (type II), with the lower conduction edge in SiS₂ and the higher valence edge in SrMg₂N₂"}, "standard_errors": {}, "definitions": {"valence_offset_eV": "The film's valence edge less the substrate's.", "conduction_offset_eV": "The film's conduction edge less the substrate's.", "work_of_separation_J_per_m2": "The energy to part the interface into two relaxed slabs, with the film still strained.", "shortest_distance_across_A": "The shortest distance between an atom of the substrate and one of the film.", "interface_dipole_eV": "How far joining raises the film's levels against the substrate's, from where a common vacuum level puts them."}, "search": ["the learned potential PET-MAD, with D3's dispersion, relaxed 32 placings, and has a work of separation of 0.40 J/m² for this one", "SrMg₂N₂ ends, before relaxing and in one cell of its face, in Mg, N at 0.6 Å, Sr at 2.3 Å", "SiS₂ ends, before relaxing and in one cell of its face, in S₂, Si₂ at 1.2 Å, S₂ at 2.3 Å, S₂ at 2.8 Å"], "other_endings": [], "bonding": "shortest distance across 2.74 Å (S–Mg, the film's atom first); contacts within 1.17 times their covalent radii and 0.7 Å of both atoms' shortest: S–Mg 3.0 per nm² at 2.74–2.82 Å", "structure": {"cell_A": [[10.808, 0.0, 0.0], [-5.404, 9.36, 0.0], [0.0, 0.0, 53.76]], "symbols": "Mg N Sr N Mg Mg N Sr N Mg Mg N Sr N Mg Mg N Sr N Mg Mg N Sr N Mg Mg N Sr N Mg Mg N Sr N Mg Mg N Sr N Mg Mg N Sr N Mg Mg N Sr N Mg Mg N Sr N Mg Mg N Sr N Mg Mg N Sr N Mg Mg N Sr N Mg Mg N Sr N Mg Mg N Sr N Mg Mg N Sr N Mg Mg N Sr N Mg Mg N Sr N Mg Mg N Sr N Mg Mg N Sr N Mg Mg N Sr N Mg Mg N Sr N Mg Mg N Sr N Mg Mg N Sr N Mg Mg N Sr N Mg Mg N Sr N Mg S S Si Si S S S S Si Si S S S S Si Si S S S S Si Si S S S S Si Si S S S S Si Si S S S S Si Si S S S S Si Si S S S S Si Si S S S S Si Si S S S S Si Si S S S S Si Si S S S S Si Si S S S S Si Si S S", "substrate_atoms": 135, "positions_from_the_learned_potential_A": [[1.8, 1.04, 7.28], [-0.0, 2.08, 7.86], [0.01, 0.01, 9.63], [1.8, 1.04, 11.42], [-0.0, 2.08, 11.97], [1.8, 1.04, 13.62], [-0.0, 2.08, 14.19], [0.0, 0.0, 15.96], [1.8, 1.04, 17.74], [-0.0, 2.08, 18.3], [1.8, 1.04, 19.97], [-0.0, 2.08, 20.5], [-5.39, 9.36, 22.32], [1.81, 1.05, 23.99], [0.0, 2.09, 24.65], [-0.0, 4.16, 7.28], [-1.8, 5.2, 7.86], [-1.79, 3.13, 9.63], [0.0, 4.16, 11.42], [-1.8, 5.2, 11.97], [-0.0, 4.16, 13.62], [-1.8, 5.2, 14.19], [-1.8, 3.12, 15.96], [-0.0, 4.16, 17.74], [-1.8, 5.2, 18.3], [0.0, 4.16, 19.96], [-1.8, 5.2, 20.51], [-1.8, 3.13, 22.31], [-0.01, 4.16, 24.08], [-1.81, 5.2, 24.69], [-1.8, 7.28, 7.28], [-3.6, 8.32, 7.86], [-3.59, 6.25, 9.63], [-1.8, 7.28, 11.42], [-3.6, 8.32, 11.97], [-1.8, 7.28, 13.62], [-3.6, 8.32, 14.19], [-3.6, 6.24, 15.96], [-1.8, 7.28, 17.74], [-3.6, 8.32, 18.3], [-1.81, 7.28, 19.97], [-3.6, 8.32, 20.5], [7.2, 6.25, 22.35], [-1.8, 7.29, 24.08], [-3.6, 8.34, 24.71], [5.4, 1.04, 7.28], [3.6, 2.08, 7.86], [3.61, 0.01, 9.63], [5.41, 1.04, 11.42], [3.6, 2.08, 11.97], [5.4, 1.04, 13.62], [3.6, 2.08, 14.19], [3.6, 0.0, 15.96], [5.4, 1.04, 17.74], [3.6, 2.08, 18.3], [5.4, 1.04, 19.97], [3.6, 2.08, 20.49], [-1.81, 9.36, 22.31], [5.42, 1.03, 23.97], [3.6, 2.08, 24.63], [3.6, 4.16, 7.28], [1.8, 5.2, 7.86], [1.81, 3.13, 9.63], [3.6, 4.16, 11.42], [1.8, 5.2, 11.97], [3.6, 4.16, 13.62], [1.8, 5.2, 14.19], [1.8, 3.12, 15.96], [3.6, 4.16, 17.74], [1.8, 5.2, 18.3], [3.6, 4.16, 19.97], [1.8, 5.2, 20.5], [1.8, 3.12, 22.3], [3.59, 4.15, 23.99], [1.8, 5.19, 24.65], [1.8, 7.28, 7.28], [-0.0, 8.32, 7.86], [0.01, 6.25, 9.63], [1.8, 7.28, 11.42], [-0.0, 8.32, 11.97], [1.8, 7.28, 13.62], [-0.0, 8.32, 14.19], [-0.0, 6.24, 15.96], [1.8, 7.28, 17.74], [-0.0, 8.32, 18.3], [1.8, 7.28, 19.96], [0.0, 8.31, 20.5], [-0.0, 6.23, 22.31], [1.81, 7.27, 24.08], [0.01, 8.31, 24.64], [9.01, 1.04, 7.28], [7.21, 2.08, 7.86], [7.21, 0.01, 9.63], [9.01, 1.04, 11.42], [7.21, 2.08, 11.97], [9.01, 1.04, 13.62], [7.21, 2.08, 14.19], [7.21, 0.0, 15.96], [9.01, 1.04, 17.74], [7.21, 2.08, 18.3], [9.01, 1.04, 19.96], [7.21, 2.08, 20.5], [1.81, 9.35, 22.29], [9.02, 1.04, 24.08], [7.22, 2.07, 24.64], [7.2, 4.16, 7.28], [5.4, 5.2, 7.86], [5.41, 3.13, 9.63], [7.21, 4.16, 11.42], [5.4, 5.2, 11.97], [7.21, 4.16, 13.62], [5.4, 5.2, 14.19], [5.4, 3.12, 15.96], [7.21, 4.16, 17.74], [5.4, 5.2, 18.3], [7.2, 4.17, 19.97], [5.41, 5.2, 20.5], [5.4, 3.13, 22.31], [7.2, 4.15, 24.08], [5.39, 5.19, 24.71], [5.4, 7.28, 7.28], [3.6, 8.32, 7.86], [3.61, 6.25, 9.63], [5.41, 7.28, 11.42], [3.6, 8.32, 11.97], [5.4, 7.28, 13.62], [3.6, 8.32, 14.19], [3.6, 6.24, 15.96], [5.4, 7.28, 17.74], [3.6, 8.32, 18.3], [5.41, 7.28, 19.97], [3.6, 8.32, 20.5], [3.61, 6.23, 22.32], [5.4, 7.28, 24.07], [3.6, 8.32, 24.67], [2.68, 2.64, 46.48], [-2.09, 8.51, 46.47], [-3.76, 7.92, 45.31], [5.69, 5.58, 45.31], [-3.44, 6.17, 44.14], [4.02, 4.99, 44.15], [-0.0, 7.31, 43.58], [0.6, 3.84, 43.58], [-1.06, 3.24, 42.39], [0.29, 5.58, 42.4], [1.95, 6.18, 41.21], [-1.36, 4.98, 41.21], [2.69, 2.64, 40.76], [-2.11, 8.53, 40.76], [-3.76, 7.92, 39.58], [5.7, 5.58, 39.58], [-3.46, 6.18, 38.39], [4.04, 4.98, 38.39], [-0.01, 7.32, 37.94], [0.6, 3.85, 37.94], [-1.06, 3.24, 36.75], [0.29, 5.58, 36.76], [1.95, 6.18, 35.57], [-1.36, 4.98, 35.57], [2.69, 2.64, 35.12], [-2.11, 8.53, 35.12], [-3.76, 7.92, 33.93], [5.7, 5.58, 33.93], [-3.46, 6.18, 32.75], [4.04, 4.98, 32.75], [-0.03, 7.33, 32.28], [0.6, 3.83, 32.31], [-1.05, 3.24, 31.13], [0.3, 5.57, 31.13], [1.95, 6.18, 29.92], [-1.33, 4.96, 29.91], [2.45, 2.76, 29.31], [-2.07, 8.65, 29.54], [-3.74, 7.88, 28.5], [5.73, 5.56, 28.5], [-3.4, 6.13, 27.32], [1.25, 0.15, 27.15], [5.38, 7.32, 46.48], [6.02, 3.83, 46.47], [4.34, 3.24, 45.31], [2.99, 0.9, 45.31], [4.66, 1.49, 44.14], [1.32, 0.31, 44.15], [8.1, 2.63, 43.58], [3.3, 8.52, 43.58], [1.65, 7.92, 42.39], [8.4, 0.9, 42.4], [-0.75, 1.5, 41.21], [6.74, 0.3, 41.21], [5.4, 7.32, 40.76], [6.0, 3.85, 40.76], [4.35, 3.24, 39.58], [2.99, 0.9, 39.58], [4.65, 1.5, 38.39], [1.34, 0.3, 38.39], [8.1, 2.64, 37.94], [3.3, 8.53, 37.94], [1.64, 7.92, 36.75], [8.4, 0.9, 36.76], [-0.75, 1.5, 35.57], [6.75, 0.3, 35.57], [5.4, 7.32, 35.12], [6.0, 3.85, 35.12], [4.35, 3.24, 33.93], [2.99, 0.9, 33.93], [4.65, 1.5, 32.75], [1.34, 0.3, 32.75], [8.07, 2.65, 32.27], [3.29, 8.53, 32.3], [1.64, 7.92, 31.12], [8.39, 0.9, 31.12], [-0.76, 1.5, 29.92], [6.76, 0.28, 29.89], [5.44, 7.28, 29.69], [5.9, 3.73, 29.54], [4.23, 3.3, 28.29], [2.87, 0.95, 28.3], [4.53, 1.56, 27.07], [4.11, 5.11, 27.15]], "relaxed_positions_A": [[1.8, 1.04, 7.28], [-0.0, 2.08, 7.86], [0.01, 0.01, 9.63], [1.8, 1.04, 11.42], [0.0, 2.08, 11.97], [1.8, 1.04, 13.62], [0.0, 2.08, 14.19], [0.0, 0.0, 15.96], [1.8, 1.04, 17.74], [0.0, 2.08, 18.3], [1.8, 1.04, 19.96], [-0.0, 2.08, 20.52], [-5.4, 9.36, 22.31], [1.8, 1.06, 24.01], [-0.01, 2.09, 24.64], [-0.0, 4.16, 7.28], [-1.8, 5.2, 7.86], [-1.79, 3.13, 9.63], [0.0, 4.16, 11.42], [-1.8, 5.2, 11.97], [0.0, 4.16, 13.62], [-1.8, 5.2, 14.19], [-1.8, 3.12, 15.96], [0.0, 4.16, 17.74], [-1.8, 5.2, 18.3], [-0.0, 4.16, 19.96], [-1.8, 5.2, 20.53], [-1.8, 3.12, 22.29], [-0.01, 4.17, 24.06], [-1.8, 5.2, 24.67], [-1.8, 7.28, 7.28], [-3.6, 8.32, 7.86], [-3.59, 6.25, 9.63], [-1.8, 7.28, 11.42], [-3.6, 8.32, 11.97], [-1.8, 7.28, 13.62], [-3.6, 8.32, 14.19], [-3.6, 6.24, 15.96], [-1.8, 7.28, 17.74], [-3.6, 8.32, 18.3], [-1.8, 7.28, 19.96], [-3.6, 8.32, 20.53], [7.2, 6.24, 22.32], [-1.8, 7.29, 24.08], [-3.6, 8.33, 24.67], [5.4, 1.04, 7.28], [3.6, 2.08, 7.86], [3.61, 0.01, 9.63], [5.41, 1.04, 11.42], [3.6, 2.08, 11.97], [5.4, 1.04, 13.62], [3.6, 2.08, 14.19], [3.6, 0.0, 15.96], [5.4, 1.04, 17.74], [3.6, 2.08, 18.3], [5.4, 1.04, 19.96], [3.6, 2.08, 20.52], [-1.8, 9.36, 22.3], [5.42, 1.03, 24.0], [3.6, 2.08, 24.61], [3.6, 4.16, 7.28], [1.8, 5.2, 7.86], [1.81, 3.13, 9.63], [3.6, 4.16, 11.42], [1.8, 5.2, 11.97], [3.6, 4.16, 13.62], [1.8, 5.2, 14.19], [1.8, 3.12, 15.96], [3.6, 4.16, 17.74], [1.8, 5.2, 18.3], [3.6, 4.16, 19.96], [1.8, 5.2, 20.52], [1.8, 3.12, 22.28], [3.59, 4.16, 24.01], [1.78, 5.2, 24.64], [1.8, 7.28, 7.28], [-0.0, 8.32, 7.86], [0.01, 6.25, 9.63], [1.8, 7.28, 11.42], [0.0, 8.32, 11.97], [1.8, 7.28, 13.62], [0.0, 8.32, 14.19], [0.0, 6.24, 15.96], [1.8, 7.28, 17.74], [0.0, 8.32, 18.3], [1.8, 7.28, 19.96], [-0.0, 8.32, 20.52], [-0.0, 6.24, 22.29], [1.8, 7.28, 24.06], [0.01, 8.32, 24.63], [9.01, 1.04, 7.28], [7.21, 2.08, 7.86], [7.21, 0.01, 9.63], [9.01, 1.04, 11.42], [7.21, 2.08, 11.97], [9.01, 1.04, 13.62], [7.21, 2.08, 14.19], [7.21, 0.0, 15.96], [9.01, 1.04, 17.74], [7.21, 2.08, 18.3], [9.01, 1.04, 19.96], [7.21, 2.08, 20.52], [1.8, 9.36, 22.28], [9.01, 1.04, 24.06], [7.22, 2.07, 24.63], [7.2, 4.16, 7.28], [5.4, 5.2, 7.86], [5.41, 3.13, 9.63], [7.21, 4.16, 11.42], [5.4, 5.2, 11.97], [7.21, 4.16, 13.62], [5.4, 5.2, 14.19], [5.4, 3.12, 15.96], [7.21, 4.16, 17.74], [5.4, 5.2, 18.3], [7.2, 4.16, 19.96], [5.41, 5.2, 20.53], [5.4, 3.12, 22.3], [7.2, 4.16, 24.08], [5.39, 5.19, 24.67], [5.4, 7.28, 7.28], [3.6, 8.32, 7.86], [3.61, 6.25, 9.63], [5.41, 7.28, 11.42], [3.6, 8.32, 11.97], [5.4, 7.28, 13.62], [3.6, 8.32, 14.19], [3.6, 6.24, 15.96], [5.4, 7.28, 17.74], [3.6, 8.32, 18.3], [5.4, 7.28, 19.96], [3.6, 8.32, 20.52], [3.6, 6.24, 22.31], [5.4, 7.28, 24.08], [3.59, 8.33, 24.65], [2.68, 2.63, 46.54], [-2.09, 8.51, 46.53], [-3.76, 7.91, 45.36], [5.7, 5.57, 45.36], [-3.44, 6.17, 44.19], [4.02, 4.98, 44.2], [-0.0, 7.3, 43.64], [0.6, 3.83, 43.63], [-1.05, 3.23, 42.45], [0.3, 5.57, 42.45], [1.95, 6.17, 41.27], [-1.36, 4.97, 41.27], [2.7, 2.63, 40.82], [-2.1, 8.52, 40.82], [-3.76, 7.91, 39.63], [5.7, 5.57, 39.63], [-3.45, 6.18, 38.45], [4.05, 4.97, 38.45], [-0.01, 7.31, 37.99], [0.6, 3.84, 37.99], [-1.06, 3.23, 36.81], [0.29, 5.57, 36.81], [1.95, 6.18, 35.63], [-1.36, 4.97, 35.62], [2.7, 2.63, 35.17], [-2.1, 8.52, 35.17], [-3.76, 7.91, 33.99], [5.7, 5.57, 33.99], [-3.45, 6.18, 32.8], [4.05, 4.97, 32.8], [-0.01, 7.3, 32.36], [0.62, 3.83, 32.38], [-1.04, 3.23, 31.18], [0.31, 5.56, 31.19], [1.96, 6.18, 29.99], [-1.33, 4.95, 29.99], [2.46, 2.76, 29.31], [-2.06, 8.66, 29.59], [-3.73, 7.88, 28.53], [5.73, 5.55, 28.53], [-3.35, 6.11, 27.41], [1.27, 0.14, 27.18], [5.38, 7.31, 46.54], [6.02, 3.83, 46.53], [4.34, 3.23, 45.36], [2.99, 0.89, 45.36], [4.66, 1.49, 44.19], [1.32, 0.3, 44.2], [8.11, 2.62, 43.64], [3.3, 8.51, 43.63], [1.65, 7.91, 42.45], [8.4, 0.89, 42.45], [-0.75, 1.49, 41.27], [6.74, 0.29, 41.27], [5.4, 7.31, 40.82], [6.0, 3.84, 40.82], [4.35, 3.23, 39.63], [3.0, 0.89, 39.63], [4.65, 1.5, 38.45], [1.34, 0.29, 38.45], [8.1, 2.63, 37.99], [3.3, 8.52, 37.99], [1.65, 7.91, 36.81], [8.4, 0.89, 36.81], [-0.75, 1.5, 35.63], [6.75, 0.29, 35.62], [5.4, 7.31, 35.17], [6.0, 3.84, 35.17], [4.35, 3.23, 33.99], [3.0, 0.89, 33.99], [4.65, 1.5, 32.8], [1.34, 0.29, 32.8], [8.1, 2.64, 32.36], [3.28, 8.53, 32.38], [1.64, 7.91, 31.18], [8.4, 0.9, 31.18], [-0.75, 1.49, 29.99], [6.76, 0.28, 29.98], [5.43, 7.28, 29.72], [5.9, 3.72, 29.59], [4.26, 3.28, 28.31], [2.9, 0.93, 28.31], [4.58, 1.53, 27.11], [4.13, 5.09, 27.18]], "largest_force_eV_per_A": 0.023}, "run_times": ["structure search with the learned potential PET-MAD and D3 (219 atoms): 454 s on 16 vCPUs (AMD EPYC).", "r²SCAN+rVV10 potentials and edges of a bulk crystal in our DFT code, 2 runs (5 to 6 atoms): 4 to 6 s each on 16 vCPUs (AMD EPYC).", "HSE06 band edges of a bulk crystal in our DFT code, 2 runs (5 to 6 atoms): 7 to 9 s each on 16 vCPUs (AMD EPYC, Intel Xeon).", "r²SCAN+rVV10 relaxation of a slab in our DFT code, 3 runs (84 to 219 atoms): 41 to 591 s each on 16 vCPUs (AMD EPYC).", "r²SCAN+rVV10 single point of a slab in our DFT code, 3 runs (84 to 219 atoms): 37 to 182 s each on 16 vCPUs (AMD EPYC, Intel Xeon)."]}